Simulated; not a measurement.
{"reaction": "H2O + SiCl(OSiH3)3 → HCl + Si(OH)(OSiH3)3", "site": "SiCl(OSiH3)3 stands for a chloride. The surface is silica.", "what": "Exchange. It breaks H–O and Si–Cl, and makes H–Cl and Si–O.", "about": "In area-selective deposition, unwanted growth often starts at a few sites or flaws of the surface that should stay bare. This is one first reaction at such a site, of a precursor, a fragment of one, an inhibitor, a co-reactant or a by-product. The second reactant is a small molecule that stands for one site of a surface, and its other groups only cap the bonds that would go on into the solid. It's free in the gas, so it lacks the solid's stiffness, crowding and neighbouring sites, and a cap that bends round and binds can set a value or a trend. Each molecule is taken as a monomer, though some dimerise, as many of Al's do. The entropies and rates are those of two free molecules, so they don't give a chance of sticking to a surface. The reaction was listed by rule, so the same pair may react faster in another way, and its molecules may never have been made. A complex may be held by a cap, and needn't be the lowest. Formulas show which atoms were joined at the start, and no multiple bonds.", "method": {"program": "PySCF 2.15.1, in Gaussian basis sets with density fitting. Elements beyond Kr have scalar-relativistic core potentials, and lighter ones no relativity.", "search": "The learned potential OrbMol-v2 searched each molecule's shapes, conformers and spins. It sought the path from random guesses with the bonds half made, and by drawing the free molecules together, and followed each saddle down on both sides. Isomers of one complex are taken to interconvert freely.", "structures": "The lowest few forms of each molecule and the lowest path's saddles were relaxed in ωB97X-D3(BJ), in def2-TZVP with def2-SVP on C and H. So were that path's intermediates, and the reactants' complex and the deepest one where the potential binds them by over 34 kJ/mol, in one whole spin. That functional also gave the harmonic vibrations (by finite differences), the dipoles, the Mayer bond orders and the Hirshfeld charges, whose free atoms are spherical, spin-restricted Hartree–Fock ones.", "energies": "Single points on those structures in def2-TZVPD, with no counterpoise correction. ωB97M-V is the main method, and each molecule has the spin that is lowest in it. Open shells are unrestricted, and so is a singlet saddle, pair's complex or molecule with a partly filled d shell, where ωB97X-D3(BJ) finds that lower. Those states were tested for stability only in that functional, from which the others start. The d⁰ molecules of Cr, Ru and Os were tested too, unless a doubt says otherwise, but are taken as open shells only where all four functionals prefer that by 8 kJ/mol or more, since exact exchange favours it. Other singlet molecules are restricted and untested. r²SCAN has no exact exchange, and usually puts barriers too low. Spin–orbit coupling is left out, but for the levels of free O, OH and halogen atoms, which are from separate first-order PBE0 runs in our DFT code.", "CCSD(T)": "On restricted Hartree–Fock orbitals with a frozen core, in def2-TZVPP, plus MP2's change on going to def2-QZVPP. It isn't extrapolated to a complete basis. Transition metals' outer s and p shells, and the d shells of Ga to Br and In to I, are correlated in these valence bases with no counterpoise correction, which overbinds their saddles and complexes (by up to 26 kJ/mol, or 39%, in a few tests in MP2).", "thermal_terms": "Ideal gases at 1 bar, of rigid rotors with unscaled harmonic vibrations, each in one conformer. The entropy of modes under about 100 cm⁻¹ is damped by Grimme's formula. All the methods share these terms.", "rates": "Transition-state theory from the free reactants over each saddle, with Eckart's tunnelling. That is in series with their meeting, as hard spheres 5 Å across, and with the products' parting, by detailed balance with such a meeting (or for a single product, with its falling apart at kT/h). They're forward rates, in the limit of high pressure, with any complex in a steady state. An error of 10 kJ/mol changes one eightfold at 300 °C. The shared entropies' error can be tenfold too, and isn't in the spread."}, "known_errors": ["Against measurements on small molecules, ωB97M-V missed three of our five marks. Its reaction enthalpies are off by 7 kJ/mol on average (8%) in 27 cases with no transition metal, which passed, and by 20 (24%) in 14 with one, which missed. Its 16 rates of abstraction are off threefold on average, which passed. Its 12 other rates are off twentyfold, and their changes between like cases by 106%, which missed. The worst are its only two of transition metals: Ti(NMe2)4 with NH3 is ten million times too slow, for no known reason, and Fe(CO)4 with H2, which changes spin, 20,000 times too fast. Its 20 activation energies are off by 7 kJ/mol (42%), which missed. In that order CCSD(T), which lacks that Ti case, is off by 6%, 16%, elevenfold, eightfold and 21%. Four more cases have no calculated rate. Nearly all the rates are of silanes and germanes, and none is of Mo, W, Ru, Rh or Ir, nor of an exchange between centres, a silylation, an addition to an oxo or a transfer of O.", "In 47 random cases with a rate, most of them small, a separate search from other random starts gave one over ten times higher in 1 (2%), by 300,000 times, and over ten times lower in 2.", "DFT refines only the potential's lowest saddle for a stage, unless that fails. ", "No site's model was checked against a measurement on a surface. So a small difference between two sites may be chance."], "molecules": {"H2O": {"spin": "singlet", "reacting_bonds": ["H–O 0.96 Å, order 1.00"], "dipole_D": 2.05, "symmetry_number": 2}, "SiCl(OSiH3)3": {"spin": "singlet", "reacting_bonds": ["Si–Cl 2.06 Å, order 1.12"], "charges_e": ["Si +0.57"], "dipole_D": 0.12, "symmetry_number": 3}, "HCl": {"spin": "singlet", "reacting_bonds": ["H–Cl 1.28 Å, order 0.99"], "dipole_D": 1.26, "symmetry_number": 1}, "Si(OH)(OSiH3)3": {"spin": "singlet", "reacting_bonds": ["Si–O 1.63 Å, order 1.34"], "charges_e": ["Si +0.61"], "dipole_D": 0.85, "symmetry_number": 1}}, "reaction_enthalpy_at_298_K_kJ_mol": {"ωB97M-V": -13.7, "PW6B95-D3(BJ)": -12.2, "PBE0-D3(BJ)": -8.3, "r²SCAN-D4": -13.7, "CCSD(T)": -16.0, "range": "7.7 kJ/mol, 60% of their mean size", "signs": "agree"}, "of_which_zero_point_kJ_mol": -4.9, "reaction_entropy_at_298_K_J_mol_K": 1.9, "ωB97M-V_reaction_free_energy_at_1_bar_kJ_mol": {"100 °C": -14.6, "200 °C": -15.2, "300 °C": -16.0, "400 °C": -16.9}, "paths": [{"whole_spin": "singlet", "tries": 224, "path": "The lowest found. A lower one may exist.", "stages": [{"saddle_between": "the reactants' complex and the products' complex, by descents on the potential, whose saddle is like this one", "imaginary_mode_cm-1": "136i", "enthalpy_over_the_free_reactants_at_298_K_kJ_mol": {"ωB97M-V": 63.4, "PW6B95-D3(BJ)": 62.9, "PBE0-D3(BJ)": 65.1, "r²SCAN-D4": 62.5, "CCSD(T)": 73.9, "range": "11.4 kJ/mol, 17% of their mean size", "signs": "agree"}, "of_which_zero_point_kJ_mol": 12.1, "entropy_at_298_K_J_mol_K": -182.9, "parting": ["H–O 1.00 Å, order 0.82", "Si–Cl 2.49 Å, order 0.56"], "forming": ["H–Cl 2.03 Å, order 0.17", "Si–O 1.83 Å, order 0.76"], "charge_on_the_first_reactants_atoms_e": 0.31, "structure_Å": "O 0.00 0.00 0.00; H 0.00 0.65 0.72; H -0.22 -0.95 0.21; Si -1.34 3.39 -1.61; H -2.51 3.68 -0.74; H -1.81 3.26 -3.02; H -0.37 4.51 -1.51; O -0.58 2.02 -1.12; Si -0.91 0.45 -1.52; Cl -1.10 -2.02 -1.27; O -0.08 0.23 -2.87; Si 0.27 -0.97 -3.96; H -0.97 -1.67 -4.39; H 1.25 -1.92 -3.40; H 0.87 -0.28 -5.13; O -2.53 0.49 -1.53; Si -3.80 -0.51 -1.86; H -4.12 -1.36 -0.69; H -3.55 -1.33 -3.07; H -4.94 0.40 -2.12"}]}], "rates": {"°C": [100, 200, 300, 400], "log10_rate_constant_cm3_per_molecule_and_s": {"ωB97M-V": [-24.7, -22.5, -21.0, -19.9], "PW6B95-D3(BJ)": [-24.6, -22.4, -20.9, -19.9], "PBE0-D3(BJ)": [-24.9, -22.7, -21.1, -20.0], "r²SCAN-D4": [-24.6, -22.4, -20.9, -19.8], "CCSD(T)": [-26.2, -23.6, -21.9, -20.7], "range": [1.6, 1.2, 1.0, 0.9]}, "ωB97M-V_log10_chance_per_collision": [-15.4, -13.3, -11.8, -10.8], "ωB97M-V_limited_at_300_°C_by": "a saddle", "ωB97M-V_tunnelling_factor_at_the_highest_saddle": [1.0, 1.0, 1.0, 1.0]}, "run_times": ["search over shapes, conformers and spins, with the learned potential OrbMol-v2, 4 runs (2 to 18 atoms): 10 to 70 s each on 4 vCPUs (AMD EPYC, Intel Xeon).", "ωB97X-D3(BJ) relaxations and vibrations, and single points in four functionals, in PySCF, 2 runs (2 to 3 atoms): 8 to 18 s each on 4 vCPUs (AMD EPYC).", "ωB97X-D3(BJ) relaxations and vibrations, and single points in four functionals, in PySCF, 2 runs (17 to 18 atoms): 841 to 846 s each on 16 vCPUs (AMD EPYC).", "search for a reaction's path, with the learned potential OrbMol-v2, 2 runs (20 atoms): 710 to 897 s each on 16 vCPUs (AMD EPYC).", "ωB97X-D3(BJ) saddle search and vibrations, and single points in four functionals, in PySCF (20 atoms): 1,386 s on 16 vCPUs (AMD EPYC).", "CCSD(T) in a triple-zeta basis, and MP2 in that and a quadruple-zeta one, in PySCF, 3 runs (17 to 20 atoms): 2,468 to 4,123 s each on 32 vCPUs (AMD EPYC, Intel Xeon).", "CCSD(T) in a triple-zeta basis, and MP2 in that and a quadruple-zeta one, in PySCF, 2 runs (2 to 3 atoms): 4 to 5 s each on 4 vCPUs (AMD EPYC)."]}